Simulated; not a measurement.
{"formula": "RaSr2(PO4)2", "space_group": "R-3m", "property": "Bader charges", "method": {"name": "r²SCAN, with Bader's analysis of the density", "program": "our DFT code", "known_error": "In our tests on over 100 crystals, our DFT code's and VASP's mean charges of an element differed by 0.01 e in the median, and by about 0.3 e at most, in perchlorates, where our DFT code's match a calculation with all the electrons."}, "notes": ["A Bader charge is not an oxidation state: in a salt it's usually smaller, and in an alloy it also counts how the atoms share the space.", "Our own script averages the atoms' charges, and gives any maximum of the density on a bond between two like atoms of a non-metal or metalloid to those atoms.", "The values leave out spin–orbit coupling.", "The remaining notes are on the crystal's structure and ground state.", "Nearly all the compounds of Ra from which the hull is built are copies of like elements' compounds, so a missing competing phase is likelier than usual.", "The gap in r²SCAN is typically 20 to 30% too narrow, by our tests."], "values": {"mean_charges_e": {"Ra": 1.68, "Sr": 1.69, "P": 3.85, "O": -1.59}, "mean_basin_volumes_Å3": {"Ra": 24.5, "Sr": 16.6, "P": 2.8, "O": 14.4}}, "structure": {"cell": {"a": 5.481, "c": 20.539}, "sites": [["Ra", "3a", 0, 0, 0], ["Sr", "6c", 0, 0, 0.2082], ["P", "6c", 0, 0, 0.412], ["O", "6c", 0, 0, 0.3369], ["O", "18h", 0.1531, 0.8469, 0.562]], "relaxed_in": "r²SCAN", "starting_structure": "a guess, made by putting other elements into another crystal's structure, with its cell estimated from like compounds, by learned potentials and a fit to DFT's volumes"}, "ground_state": {"method": "r²SCAN", "program": "our DFT code", "energy_above_hull_meV_per_atom": 29, "magnetic_order": "none"}, "run_times": {"this_property": ["Our DFT code, r²SCAN single point with Bader charges (13 atoms, 245 k-points): 32 s on 4 vCPUs (Intel Xeon)."]}}